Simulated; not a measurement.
{"material": "amorphous As₁₇Sb₁₃Se₅₅.₃Te₁₄.₇", "family": "chalcogenide glasses", "design": {"Ge": 0, "As": 17, "Sb": 13, "Si": 0, "Ga": 0, "chalcogens": {"Se": 79, "Te": 21}}, "nominal_atomic_percent": {"As": 17, "Sb": 13, "Se": 55.3, "Te": 14.7}, "method": "One small cell of this glass. Two learned potentials were used, both NEPs fitted to r²SCAN-D3. The second is the first, fitted further with 1,739 structures of Sb with S, Se or Te. The second quenched this cell from the melt, at the density of its own larger glasses. The first's quench, which is also among the runs, only gave the glass's own record its density. r²SCAN-D3 in the DFT code relaxed the atoms without spin, with the volume held, and HSE06 was run on the result. A gap lies between a cell's highest filled and lowest empty levels at Γ. The gap without tail states leaves about four orbitals per hundred atoms out of each band. The formation energy is from the elements' crystals, with no correction. The quench is many orders of magnitude faster than any real melt's, and the glass has no hydrogen or pores, so a deposited film may be denser or lighter. This composition may crystallise or unmix when it is really melted. The potentials' structures are approximate, which can leave the gaps a little too narrow, and the second's haven't been compared with measurements. No glass with Sb and without Ge was compared with measurements.", "check_against_measurements": "None of these values has been checked against measurements.", "atoms_in_the_cell": {"As": 14, "Sb": 10, "Se": 45, "Te": 12}, "shows_crystalline_order": false, "formation_energy_ev_per_atom": -0.039, "r2scan_gap_ev": null, "r2scan_gap_without_tail_states_ev": 1.41, "hse06_gap_ev": null, "hse06_gap_without_tail_states_ev": 1.852, "relaxation": {"converged": true, "largest_force_left_ev_per_angstrom": 0.04}, "structure_from_the_learned_potential": {"cubic_cell_side_angstrom": 13.56, "positions_angstrom": {"As": [[5.447, 5.761, 1.75], [3.228, 12.37, 3.398], [2.158, 5.779, 1.405], [8.245, 12.446, 6.483], [6.053, 2.807, 10.051], [8.653, 4.375, 1.449], [7.848, 9.14, 8.273], [3.894, 0.464, 11.09], [12.607, 4.153, 12.804], [3.663, 2.955, 10.773], [10.349, 12.799, 2.231], [8.246, 8.018, 1.503], [1.953, 8.334, 5.89], [12.464, 7.442, 11.262]], "Sb": [[13.114, 12.711, 4.408], [7.787, 6.96, 11.094], [13.066, 9.392, 8.245], [2.729, 8.281, 12.147], [10.732, 12.14, 10.42], [9.272, 3.492, 11.539], [2.257, 5.846, 8.908], [5.954, 10.72, 1.737], [6.139, 4.724, 8.146], [1.627, 12.018, 12.84]], "Se": [[8.443, 5.58, 8.945], [7.212, 12.831, 0.484], [2.824, 11.977, 5.76], [6.463, 8.706, 0.101], [2.348, 1.089, 3.193], [6.998, 11.409, 8.266], [6.467, 12.527, 4.732], [4.239, 9.349, 3.607], [10.068, 4.247, 3.358], [4.776, 6.555, 9.308], [12.067, 0.822, 2.71], [2.611, 3.201, 8.665], [0.022, 3.58, 3.907], [10.873, 3.874, 6.894], [0.435, 9.399, 11.371], [12.328, 3.515, 10.492], [12.843, 0.729, 13.111], [3.83, 10.642, 12.451], [9.838, 5.949, 12.331], [2.196, 5.944, 6.33], [2.373, 8.191, 1.137], [10.948, 11.323, 4.038], [12.402, 6.788, 8.945], [13.381, 12.204, 7.816], [3.638, 5.579, 3.332], [1.839, 13.093, 10.373], [3.544, 0.43, 6.76], [12.518, 8.712, 1.451], [13.134, 8.771, 5.704], [13.482, 5.91, 3.829], [9.7, 9.312, 6.701], [9.108, 9.121, 10.35], [6.698, 3.925, 12.051], [3.979, 5.104, 13.498], [6.502, 3.658, 2.337], [9.564, 2.442, 0.367], [11.265, 11.755, 0.035], [8.739, 0.216, 10.769], [2.115, 9.072, 8.178], [7.851, 1.101, 7.405], [8.148, 9.912, 2.901], [0.569, 5.907, 12.174], [11.1, 12.683, 7.867], [3.361, 0.447, 13.449], [12.138, 1.007, 10.872]], "Te": [[9.407, 7.121, 5.371], [7.692, 0.672, 3.341], [1.073, 11.1, 2.559], [1.064, 2.564, 13.436], [3.86, 2.154, 4.921], [11.55, 6.332, 2.174], [13.147, 2.918, 6.364], [6.937, 12.193, 11.598], [9.133, 2.315, 5.519], [10.44, 9.241, 0.06], [5.584, 9.113, 5.714], [6.7, 6.612, 5.233]]}}, "structure_relaxed_by_dft": {"cubic_cell_side_angstrom": 13.56, "positions_angstrom": {"As": [[5.223, 5.557, 1.601], [3.512, 12.709, 3.276], [1.955, 5.64, 1.772], [8.089, 12.712, 6.528], [5.713, 3.041, 10.428], [8.417, 4.566, 1.572], [8.129, 9.395, 8.427], [3.767, 0.463, 10.748], [12.407, 4.397, 12.837], [3.244, 2.919, 10.779], [10.347, 12.479, 2.089], [8.638, 8.158, 1.896], [1.979, 8.201, 5.694], [12.715, 7.328, 11.06]], "Sb": [[13.186, 13.212, 4.14], [7.296, 6.75, 10.795], [12.906, 9.369, 7.824], [2.861, 8.05, 12.31], [11.176, 11.858, 10.401], [9.2, 3.621, 11.52], [1.938, 6.064, 8.878], [6.078, 10.617, 1.95], [5.699, 4.597, 8.164], [1.838, 11.952, 12.973]], "Se": [[8.129, 5.39, 8.764], [6.953, 0.255, 0.697], [3.327, 12.084, 5.644], [6.886, 8.651, 0.334], [2.562, 1.373, 3.226], [6.856, 11.434, 8.132], [6.562, 12.741, 4.509], [4.477, 9.349, 3.606], [9.587, 4.421, 3.656], [4.769, 6.742, 9.134], [11.847, 0.83, 2.223], [2.431, 3.418, 8.576], [13.445, 3.387, 4.138], [10.517, 3.473, 7.025], [0.777, 9.193, 11.162], [11.746, 3.325, 10.798], [12.963, 0.688, 12.877], [3.946, 10.406, 12.635], [9.62, 6.162, 12.007], [2.008, 5.855, 6.294], [2.346, 8.007, 1.302], [11.171, 11.593, 4.178], [12.684, 6.569, 8.769], [13.227, 12.068, 7.297], [3.686, 5.454, 3.465], [1.726, 12.888, 10.079], [2.857, 0.604, 6.708], [12.876, 8.026, 1.068], [13.141, 8.68, 5.323], [13.061, 5.737, 4.429], [9.618, 9.588, 6.537], [9.499, 9.775, 10.377], [6.322, 4.644, 12.106], [3.474, 4.706, 0.135], [6.331, 3.525, 2.239], [9.685, 2.854, 0.45], [11.807, 11.32, 0.348], [9.387, 0.061, 11.102], [1.977, 9.114, 7.933], [7.37, 1.132, 7.668], [8.285, 10.12, 3.222], [0.713, 5.659, 11.881], [11.023, 12.653, 7.915], [3.497, 0.395, 13.184], [13.489, 0.878, 10.526]], "Te": [[9.708, 7.259, 5.47], [8.058, 0.707, 3.05], [1.345, 11.499, 2.367], [0.682, 2.682, 0.179], [3.965, 2.265, 5.153], [11.606, 5.951, 2.288], [12.623, 2.269, 6.31], [7.951, 12.131, 12.645], [8.347, 2.7, 5.85], [10.706, 9.018, 0.144], [5.591, 8.602, 5.771], [7.05, 6.515, 4.801]]}}, "notes_on_the_results": {"why_null": "Values of r2scan_gap_ev and hse06_gap_ev that aren't known to be sound are left out."}, "run_times": ["the first learned potential's quench at 0.5 K/ps in LAMMPS, 4 melts to a run, 4 runs (400 to 401 atoms): 4,796 to 5,018 s each on 4 vCPUs (AMD EPYC).", "the second learned potential's quench at 0.5 K/ps in LAMMPS, 16 melts to a run: 8,351 s on 16 vCPUs (AMD EPYC).", "the second learned potential's quench of small cells in LAMMPS, 6 cells to a run: 106 s on 8 vCPUs (AMD EPYC).", "r²SCAN-D3 relaxation of the atoms in the DFT code, 6 cells to a run: 330 s on 16 vCPUs (AMD EPYC).", "HSE06 single point, 6 cells to a run: 201 s on 16 vCPUs (AMD EPYC).", "r²SCAN-D3 single point, 6 cells to a run: 140 s on 16 vCPUs (Intel Xeon)."]}